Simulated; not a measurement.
{"series": "Sn clusters on Rh(111)", "what_changes": "the number of atoms", "about": "These values are gathered from the members' own records, and the series may have further members that aren't given here. A pair of members is compared in the methods that have both. The methods disagree on it if two put it in opposite orders, each by more than any stated margin, and it's otherwise too close to tell if one is within that margin. Signs are counted likewise. A percentage is null where the mean size is within the margin. Agreement between methods doesn't show that they're right.", "quantities": [{"quantity": "binding of the last atom, against a lone adatom, in eV", "methods_and_checks": ["Slab DFT in our DFT code, on the lowest flat and heaped clusters that a search with learned potentials and DFT found. Each semilocal method relaxed those, and any hybrid's or VASP's values are single points. A positive binding is a gain. One that breaks or much stretches a bond of the slab counts as reacted, and is used only where no other was found, or where most clusters react. A cluster is heaped if an atom sits on top of others, or stands over 1.2 Å above one and clearly further from the slab, so an upright one counts. Any other is called flat, and can be tilted, puckered or even three-dimensional. Either may be a saddle. This method missed our own marks against measurements. In r²SCAN+rVV10, dimers' binding on metals had a median error of 47% (0.09 eV; always guessing the measured median gives 34%), too strong in 6 of 14, with the right sign in 10 of 11 changes over 0.1 eV. Lone atoms' binding, nearly all on metals, had a median error of 26% (0.53 eV; always guessing the measured median gives 15%), too strong in 21 of 26, with the right sign in 48 of 62 changes over 0.1 eV. Whether the flat cluster of six is the lower gave the observed wetting in 50 of 59 pairs, and wrongly said 'wets' in 9 and 'does not wet' in 0, while guessing that metals alone are wetted gets 50. No nitride, silica or passivated face was among these. The search can miss a form's lowest cluster, and the slab, its mesh or a sheet's cell can be too small. A search of twice the effort from another seed, on 25 random pairs whose surface mostly stays intact, ended over 0.1 eV lower for 8 of 129 structures and as much higher for 1 (by at most 1.2 eV, or 11% of that one's binding against free atoms). It found 6 forms that the first hadn't, and missed 3. With a denser mesh (and a metal one layer thicker) or a wider sheet, the binding per atom of 12 clusters of four against free atoms moved by at most 0.09 eV (2%). Heaped less flat moved by at most 0.11 eV (10% of its mean size), but for one case whose new search missed the lowest heap, by 2.0 eV."], "members": [{"member": "2 atoms", "note": "Its own record lists doubts.", "RPBE": 0.08}, {"member": "3 atoms", "note": "Its own record lists doubts.", "PBEsol": 0.1, "RPBE": 0.05}, {"member": "4 atoms", "note": "Its own record lists doubts.", "PBEsol": 0.15, "RPBE": 0.05}, {"member": "5 atoms", "note": "Its own record lists doubts.", "PBEsol": 0.07, "r²SCAN+rVV10": 0.1, "RPBE": 0.02}, {"member": "6 atoms", "note": "Its own record lists doubts.", "PBEsol": 0.01, "r²SCAN+rVV10": 0.02, "RPBE": -0.08}]}, {"quantity": "heaped less flat, for the whole cluster (positive if flat is lower), in eV", "methods_and_checks": ["Slab DFT in our DFT code, on the lowest flat and heaped clusters that a search with learned potentials and DFT found. Each semilocal method relaxed those, and any hybrid's or VASP's values are single points. A positive binding is a gain. One that breaks or much stretches a bond of the slab counts as reacted, and is used only where no other was found, or where most clusters react. A cluster is heaped if an atom sits on top of others, or stands over 1.2 Å above one and clearly further from the slab, so an upright one counts. Any other is called flat, and can be tilted, puckered or even three-dimensional. Either may be a saddle. This method missed our own marks against measurements. In r²SCAN+rVV10, dimers' binding on metals had a median error of 47% (0.09 eV; always guessing the measured median gives 34%), too strong in 6 of 14, with the right sign in 10 of 11 changes over 0.1 eV. Lone atoms' binding, nearly all on metals, had a median error of 26% (0.53 eV; always guessing the measured median gives 15%), too strong in 21 of 26, with the right sign in 48 of 62 changes over 0.1 eV. Whether the flat cluster of six is the lower gave the observed wetting in 50 of 59 pairs, and wrongly said 'wets' in 9 and 'does not wet' in 0, while guessing that metals alone are wetted gets 50. No nitride, silica or passivated face was among these. The search can miss a form's lowest cluster, and the slab, its mesh or a sheet's cell can be too small. A search of twice the effort from another seed, on 25 random pairs whose surface mostly stays intact, ended over 0.1 eV lower for 8 of 129 structures and as much higher for 1 (by at most 1.2 eV, or 11% of that one's binding against free atoms). It found 6 forms that the first hadn't, and missed 3. With a denser mesh (and a metal one layer thicker) or a wider sheet, the binding per atom of 12 clusters of four against free atoms moved by at most 0.09 eV (2%). Heaped less flat moved by at most 0.11 eV (10% of its mean size), but for one case whose new search missed the lowest heap, by 2.0 eV."], "members": [{"member": "3 atoms", "note": "Its own record lists doubts.", "PBEsol": 2.39, "r²SCAN+rVV10": 2.44, "RPBE": 2.07}, {"member": "4 atoms", "note": "Its own record lists doubts.", "PBEsol": 1.88, "r²SCAN+rVV10": 1.95, "RPBE": 1.62}, {"member": "5 atoms", "note": "Its own record lists doubts.", "PBEsol": 1.78, "r²SCAN+rVV10": 1.91, "RPBE": 1.59}, {"member": "6 atoms", "note": "Its own record lists doubts.", "PBEsol": 1.79, "r²SCAN+rVV10": 1.91, "RPBE": 1.58}], "agreement": {"margin": 0.05, "all methods": {"on_each_member's_sign": {"agree": 4, "disagree": 0}, "on_each_pair's_order": {"agree": 3, "disagree": 0, "too_close_to_tell": 3}}, "r²SCAN+rVV10 against PBEsol": {"on_each_member's_sign": {"agree": 4, "disagree": 0}, "on_each_pair's_order": {"agree": 3, "disagree": 0, "too_close_to_tell": 3}, "mean_difference": 0.0925, "mean_absolute_difference_as_percent_of_the_mean_size": 4.7, "mean_absolute_difference_in_changes_between_members_as_percent_of_their_mean_size": 15.1}, "RPBE against PBEsol": {"on_each_member's_sign": {"agree": 4, "disagree": 0}, "on_each_pair's_order": {"agree": 3, "disagree": 0, "too_close_to_tell": 3}, "mean_difference": -0.245, "mean_absolute_difference_as_percent_of_the_mean_size": 12.5, "mean_absolute_difference_in_changes_between_members_as_percent_of_their_mean_size": 22.9}}}]}